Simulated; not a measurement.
{"material": "R-3c AlF₃(10-14) on F-43m GaP(110)", "family": "junctions of semiconductors and insulators", "design": {"substrate": "GaP", "film": "AlF3", "fit": 1}, "method": "One abrupt interface between two stoichiometric slabs in vacuum, at 0 K, with the film strained to the substrate. Indices are on the axes of each space group's standard setting. Each crystal was relaxed beforehand in r²SCAN+rVV10 in VASP. The learned potential PET-MAD ranked its faces and endings, and with D3 chose the arrangement, and but for magnetic metals and some other magnets set the film's thinning and inner displacements and each slab's far face, which DFT holds as they are. r²SCAN+rVV10 in our DFT code (PAW, 480 eV, dipole correction) relaxed up to 6 Å on each side of the interface, and the same atoms of each slab alone, for up to three pairs of endings. The values are those of the pair with the highest work of separation less the cost of its two cuts, which is the potential's less what the bare slabs gain in DFT. Band edges are those of the unstrained bulk crystals in HSE06, plus any spin–orbit shift from r²SCAN in VASP, lined up by the atoms' potentials in each slab's middle, and followed to the interface along any field there.", "check_against_measurements": {"summary": "The valence offsets were compared with published measurements on 103 pairs, whatever face was measured, and the conduction offsets on 40, many of them derived from measured gaps. They were 0.91 and 0.93 eV off (root mean square). Half of the valence offsets were within 0.38 eV, but 19 missed by over 1 eV, and the worst by 3.9 eV. Sorted afterwards, those with a face that is said to be made neutral by a partly filled plane, or with a warning of a field, did no better than predicting no change, and those with a gap of over 6 eV were about 1.2 eV off. The work and the dipole are unchecked. About a fifth of the library was added after this comparison: most of its magnets, ordered alloys and semimetals, every crystal of over 24 atoms, and those with Pr, Nd or a noble gas.", "properties": {"valence offset": {"bar": "missed, with a mean error in a change of 0.92 eV, against a bar of 0.35 and 1.76 for predicting no change", "least_change_taken_as_resolved": "0.95 eV"}, "conduction offset": {"bar": "missed, with a mean error in a change of 0.70 eV, against a bar of 0.35 and 1.42 for predicting no change", "least_change_taken_as_resolved": "0.95 eV"}}}, "known_limit": "Our DFT code often warns that a k-mesh, which is shifted off Γ, lacks the crystal's symmetry. For 107 bulk crystals with that warning, the HSE06 gaps were within 0.1 eV of VASP's. Its effect on the slabs is untested.", "warnings": ["Nothing tests how far the two crystals would react in time, or whether this interface could be grown. Other faces, endings or oxygen contents can give very different values."], "caution": "Some of these results are doubtful; see the notes after them.", "substrate": {"formula": "GaP", "space_group": "F-43m", "lattice_lengths_A": [5.434, 5.434, 5.434], "face": "(110)", "cells_in_the_ending": 1, "outer_planes_before_relaxing": "GaP, GaP at 1.9 Å", "on_the_relaxed_bare_face": "each element's outermost atom lies at a depth of 0.0 Å for P and 0.6 Å for Ga", "hse06_gap_eV": 2.21, "r2scan_rvv10_gap_without_spin_orbit_coupling_eV": 1.79, "spin_orbit_coupling_included": true, "bare_ionisation_energy_eV": 5.75, "bare_electron_affinity_eV": 3.53}, "film": {"formula": "AlF3", "space_group": "R-3c", "lattice_lengths_A": [4.795, 4.795, 12.48], "face": "(10-14)", "cells_in_the_ending": 1, "outer_planes_before_relaxing": "F₂, Al₂F₂ at 1.0 Å, F₂ at 2.0 Å, F₂ at 2.5 Å", "on_the_relaxed_bare_face": "each element's outermost atom lies at a depth of 0.0 Å for F and 1.4 Å for Al", "note": "The lattice lengths are the unstrained crystal's, and the bare levels the strained film's.", "hse06_gap_eV": 10.75, "r2scan_rvv10_gap_without_spin_orbit_coupling_eV": 9.22, "spin_orbit_coupling_included": false, "bare_ionisation_energy_eV": 13.86, "bare_electron_affinity_eV": 3.11}, "fit": "2 cells of AlF₃(10-14) on 3 of GaP(110), with [20-2-1] along [1-1-2], in 62.6 Å² and 188 atoms; the film is strained by −1.8% and −3.9% in the plane and +0.4% along its normal", "values": {"valence_offset_eV": -6.81, "conduction_offset_eV": 1.73, "work_of_separation_J_per_m2": 0.66, "shortest_distance_across_A": 2.06, "interface_dipole_eV": 1.31, "alignment": "straddling (type I), with the lower conduction edge in GaP and the higher valence edge in GaP"}, "standard_errors": {}, "definitions": {"valence_offset_eV": "The film's valence edge less the substrate's.", "conduction_offset_eV": "The film's conduction edge less the substrate's.", "work_of_separation_J_per_m2": "The energy to part the interface into two relaxed slabs, with the film still strained.", "shortest_distance_across_A": "The shortest distance between an atom of the substrate and one of the film.", "interface_dipole_eV": "How far joining raises the film's levels against the substrate's, from where a common vacuum level puts them."}, "search": ["the learned potential PET-MAD, with D3's dispersion, relaxed 64 placings of 3 pairs of endings, and has a work of separation of 0.69 J/m² for this one", "GaP ends, before relaxing and in one cell of its face, in GaP, GaP at 1.9 Å", "AlF₃ ends, before relaxing and in one cell of its face, in F₂, Al₂F₂ at 1.0 Å, F₂ at 2.0 Å, F₂ at 2.5 Å"], "other_endings": ["in the same DFT with AlF₃ ending in F, F at 0.5 Å, Al₂F₂ at 1.5 Å, F₂ at 2.5 Å (the cut goes through a plane of F₂, and leaves it partly filled, with F), which ranks 0.08 J/m² behind: valence offset −6.82 eV, conduction offset +1.72 eV, dipole +1.31 eV and work of separation 0.59 J/m², with a bare ionisation energy of 13.87 eV for AlF₃ and F–Ga nearest across (its joined cell's furthest atom, of F, moved 2.80 Å; less sure, for a rearranged joined cell and a rearranged bare slab)", "in the same DFT with AlF₃ ending in F₂, Al₂F₂ at 1.5 Å, F₂ at 2.5 Å, F₂ at 3.0 Å, which ranks 0.30 J/m² behind: valence offset −6.94 eV, conduction offset +1.59 eV, dipole +1.14 eV and work of separation 0.37 J/m², with a bare ionisation energy of 13.82 eV for AlF₃ and F–Ga nearest across (its joined cell's furthest atom, of F, moved 1.20 Å; less sure, for a rearranged bare slab)"], "bonding": "shortest distance across 2.06 Å (F–Ga, the film's atom first); contacts within 1.17 times their covalent radii and 0.7 Å of both atoms' shortest: F–Ga 1.6 per nm² at 2.06 Å, Al–P 1.6 per nm² at 2.59 Å", "structure": {"cell_A": [[3.843, 5.434, 0.0], [-7.685, 5.434, 0.0], [0.0, 0.0, 53.76]], "symbols": "Ga P Ga P Ga P Ga P Ga P Ga P Ga P Ga P Ga P Ga P Ga P Ga P Ga P Ga P Ga P Ga P Ga P Ga P Ga P Ga P Ga P Ga P Ga P Ga P Ga P Ga P Ga P Ga P Ga P Ga P F F Al Al F F F F F F Al Al F F F F F F Al Al F F F F F F Al Al F F F F F F Al Al F F F F F F Al Al F F F F F F Al Al F F F F F F Al Al F F F F F F Al Al F F F F F F Al Al F F F F F F Al Al F F F F F F Al Al F F F F F F Al Al F F F F F F Al Al F F F F F F Al Al F F F F F F Al Al F F F F", "substrate_atoms": 60, "positions_from_the_learned_potential_A": [[-1.93, 7.77, 7.96], [-3.85, 6.64, 7.36], [-3.84, 5.44, 9.41], [-5.77, 4.08, 9.49], [-1.92, 8.14, 11.42], [-3.84, 6.77, 11.39], [-3.84, 5.43, 13.32], [-1.92, 9.51, 13.32], [-1.92, 8.15, 15.24], [-3.84, 6.79, 15.24], [-3.84, 5.43, 17.16], [-1.92, 9.51, 17.16], [-1.92, 8.15, 19.09], [-3.84, 6.79, 19.09], [-3.86, 5.44, 21.02], [-5.77, 4.08, 20.94], [-1.91, 8.14, 22.83], [-3.85, 6.82, 22.94], [-3.86, 5.1, 24.54], [-1.89, 9.28, 24.79], [-5.77, 7.77, 7.96], [-0.01, 1.2, 7.36], [-0.0, 0.0, 9.41], [1.92, 4.08, 9.49], [-5.76, 8.14, 11.42], [-0.0, 1.34, 11.39], [0.0, 0.0, 13.32], [1.92, 4.08, 13.32], [1.92, 2.72, 15.24], [0.0, 1.36, 15.24], [0.0, 0.0, 17.16], [1.92, 4.08, 17.16], [1.92, 2.72, 19.09], [0.0, 1.36, 19.09], [0.01, 0.01, 20.99], [1.95, 4.05, 21.06], [1.94, 2.76, 23.1], [0.03, 1.4, 22.87], [-3.7, 10.66, 24.53], [1.94, 4.19, 25.06], [-1.93, 2.34, 7.96], [-0.01, 6.64, 7.36], [-0.0, 5.44, 9.41], [-1.92, 4.08, 9.49], [-1.92, 2.7, 11.42], [-0.0, 6.77, 11.39], [0.0, 5.43, 13.32], [-1.92, 4.08, 13.32], [-1.92, 2.72, 15.24], [0.0, 6.79, 15.24], [0.0, 5.43, 17.16], [-1.92, 4.08, 17.16], [-1.92, 2.72, 19.09], [-0.0, 6.79, 19.09], [0.01, 5.38, 20.98], [-1.94, 4.05, 21.05], [-1.94, 2.65, 23.0], [-0.03, 6.75, 22.87], [-0.08, 5.26, 24.66], [-1.94, 3.89, 25.02], [-2.93, 10.11, 46.38], [-3.22, 6.26, 46.4], [-3.73, 7.07, 45.06], [-5.8, 4.46, 45.05], [-5.26, 6.16, 45.03], [-2.31, 8.14, 45.03], [-4.27, 4.01, 44.19], [-4.67, 8.37, 44.19], [-3.19, 6.32, 43.54], [-2.84, 10.15, 43.54], [0.15, 0.55, 42.61], [2.13, 3.23, 42.61], [-1.29, 7.67, 42.6], [-6.05, 6.96, 42.6], [-4.11, 8.24, 41.65], [-4.57, 4.49, 41.65], [-6.95, 5.21, 41.07], [-2.65, 6.24, 41.07], [-3.55, 7.48, 40.11], [-5.48, 4.76, 40.11], [-5.0, 6.47, 40.11], [-2.11, 8.49, 40.11], [-4.04, 4.31, 39.12], [-4.46, 8.69, 39.12], [-2.99, 6.69, 38.59], [-6.41, 5.03, 38.59], [0.37, 0.8, 37.6], [2.29, 3.52, 37.6], [-1.08, 7.94, 37.6], [-5.87, 7.25, 37.6], [-3.96, 8.5, 36.61], [-4.38, 4.72, 36.61], [-6.75, 5.44, 36.09], [-2.49, 6.5, 36.09], [-3.4, 7.7, 35.1], [-5.32, 4.99, 35.1], [-4.84, 6.69, 35.09], [-1.95, 8.72, 35.1], [-3.88, 4.53, 34.11], [-4.3, 8.91, 34.11], [-2.83, 6.91, 33.58], [-6.25, 5.25, 33.58], [0.53, 1.02, 32.59], [2.45, 3.74, 32.59], [-0.92, 8.16, 32.59], [-5.71, 7.47, 32.59], [-3.76, 8.73, 31.65], [-4.2, 4.98, 31.63], [-6.58, 5.69, 31.04], [-2.31, 6.74, 31.03], [-3.22, 8.0, 30.11], [-5.1, 5.24, 30.12], [-4.66, 6.95, 30.06], [-1.74, 8.97, 30.09], [-3.64, 4.86, 29.13], [-4.21, 9.22, 29.24], [-2.6, 7.29, 28.51], [-6.03, 5.44, 28.55], [0.72, 1.18, 27.69], [-1.09, 6.9, 27.71], [-0.62, 8.58, 27.52], [-5.59, 7.72, 27.6], [-3.52, 9.14, 26.91], [-3.81, 5.53, 26.64], [0.92, 7.39, 46.38], [0.63, 3.54, 46.4], [0.11, 4.36, 45.06], [-1.96, 1.74, 45.05], [-1.42, 3.44, 45.03], [1.53, 5.43, 45.03], [-0.43, 1.29, 44.19], [-0.82, 5.65, 44.19], [0.65, 3.6, 43.54], [1.0, 7.43, 43.54], [-3.7, 3.27, 42.61], [-1.72, 5.94, 42.61], [2.55, 4.95, 42.6], [-2.21, 4.24, 42.6], [-0.26, 5.52, 41.65], [-0.73, 1.78, 41.65], [-3.11, 2.49, 41.07], [1.19, 3.52, 41.07], [0.29, 4.76, 40.11], [-1.63, 2.05, 40.11], [-1.16, 3.75, 40.11], [1.74, 5.78, 40.11], [-0.2, 1.59, 39.12], [-0.62, 5.97, 39.12], [0.86, 3.97, 38.59], [-2.57, 2.31, 38.59], [-3.47, 3.52, 37.6], [-1.55, 6.23, 37.6], [2.76, 5.22, 37.6], [-2.03, 4.53, 37.6], [-0.12, 5.78, 36.61], [-0.54, 2.0, 36.61], [-2.91, 2.72, 36.09], [1.35, 3.78, 36.09], [0.45, 4.99, 35.1], [-1.47, 2.27, 35.1], [-1.0, 3.97, 35.09], [1.89, 6.0, 35.1], [-0.04, 1.82, 34.11], [-0.46, 6.19, 34.11], [1.01, 4.19, 33.58], [-2.41, 2.54, 33.58], [-3.32, 3.74, 32.59], [-1.4, 6.46, 32.59], [2.92, 5.44, 32.59], [-1.87, 4.75, 32.59], [0.07, 6.03, 31.6], [-0.36, 2.26, 31.58], [-2.76, 2.99, 31.02], [1.53, 4.01, 31.05], [0.67, 5.25, 30.1], [-1.31, 2.57, 30.08], [-0.82, 4.28, 30.07], [2.11, 6.28, 30.06], [0.14, 2.14, 29.05], [-0.14, 6.59, 29.13], [1.14, 4.48, 28.49], [-2.15, 2.9, 28.45], [-3.03, 4.22, 27.55], [2.65, 3.99, 27.6], [3.0, 5.79, 27.67], [-1.56, 5.19, 27.69], [-0.24, 6.56, 26.22], [0.65, 1.17, 25.97]], "relaxed_positions_A": [[-1.93, 7.77, 7.96], [-3.85, 6.64, 7.36], [-3.84, 5.44, 9.41], [-5.77, 4.08, 9.49], [-1.92, 8.14, 11.42], [-3.84, 6.77, 11.39], [-3.84, 5.43, 13.32], [-1.92, 9.51, 13.32], [-1.92, 8.15, 15.24], [-3.84, 6.79, 15.24], [-3.84, 5.43, 17.16], [-1.92, 9.51, 17.16], [-1.92, 8.15, 19.09], [-3.84, 6.79, 19.09], [-3.85, 5.44, 21.01], [-5.77, 4.08, 20.96], [-1.91, 8.15, 22.85], [-3.84, 6.82, 22.94], [-3.87, 5.12, 24.53], [-1.89, 9.28, 24.82], [-5.77, 7.77, 7.96], [-0.01, 1.2, 7.36], [-0.0, 0.0, 9.41], [1.92, 4.08, 9.49], [-5.76, 8.14, 11.42], [-0.0, 1.34, 11.39], [0.0, 0.0, 13.32], [1.92, 4.08, 13.32], [1.92, 2.72, 15.24], [0.0, 1.36, 15.24], [0.0, 0.0, 17.16], [1.92, 4.08, 17.16], [1.92, 2.72, 19.09], [0.0, 1.36, 19.09], [0.0, 0.01, 20.98], [1.94, 4.05, 21.07], [1.93, 2.77, 23.1], [0.03, 1.41, 22.88], [-3.71, 10.65, 24.52], [1.93, 4.19, 25.1], [-1.93, 2.34, 7.96], [-0.01, 6.64, 7.36], [-0.0, 5.44, 9.41], [-1.92, 4.08, 9.49], [-1.92, 2.7, 11.42], [-0.0, 6.77, 11.39], [0.0, 5.43, 13.32], [-1.92, 4.08, 13.32], [-1.92, 2.72, 15.24], [0.0, 6.79, 15.24], [0.0, 5.43, 17.16], [-1.92, 4.08, 17.16], [-1.92, 2.72, 19.09], [0.0, 6.79, 19.09], [0.01, 5.39, 20.98], [-1.94, 4.05, 21.06], [-1.95, 2.66, 23.02], [-0.03, 6.75, 22.89], [-0.08, 5.27, 24.68], [-1.95, 3.89, 25.06], [-2.92, 10.13, 46.37], [-3.21, 6.28, 46.39], [-3.72, 7.09, 45.05], [-5.8, 4.48, 45.04], [-5.26, 6.18, 45.02], [-2.3, 8.17, 45.02], [-4.26, 4.03, 44.18], [-4.66, 8.39, 44.18], [-3.19, 6.34, 43.53], [-2.84, 10.17, 43.53], [0.15, 0.57, 42.6], [2.13, 3.25, 42.6], [-1.29, 7.69, 42.59], [-6.05, 6.98, 42.59], [-4.1, 8.26, 41.64], [-4.57, 4.52, 41.64], [-6.94, 5.23, 41.06], [-2.64, 6.26, 41.06], [-3.55, 7.5, 40.1], [-5.47, 4.78, 40.1], [-4.99, 6.49, 40.1], [-2.1, 8.52, 40.1], [-4.04, 4.33, 39.11], [-4.45, 8.71, 39.11], [-2.98, 6.71, 38.58], [-6.41, 5.05, 38.58], [0.38, 0.82, 37.59], [2.3, 3.54, 37.59], [-1.07, 7.96, 37.59], [-5.86, 7.27, 37.59], [-3.96, 8.52, 36.6], [-4.37, 4.74, 36.6], [-6.74, 5.46, 36.08], [-2.48, 6.52, 36.08], [-3.39, 7.72, 35.09], [-5.31, 5.01, 35.09], [-4.84, 6.71, 35.08], [-1.94, 8.74, 35.09], [-3.88, 4.55, 34.1], [-4.29, 8.93, 34.1], [-2.82, 6.93, 33.57], [-6.25, 5.27, 33.57], [0.53, 1.04, 32.58], [2.45, 3.76, 32.58], [-0.91, 8.18, 32.58], [-5.71, 7.49, 32.58], [-3.76, 8.74, 31.66], [-4.19, 5.0, 31.64], [-6.56, 5.7, 31.05], [-2.31, 6.76, 31.05], [-3.22, 8.02, 30.1], [-5.09, 5.26, 30.11], [-4.64, 6.96, 30.08], [-1.74, 9.0, 30.11], [-3.63, 4.87, 29.14], [-4.21, 9.23, 29.25], [-2.59, 7.31, 28.54], [-6.03, 5.46, 28.57], [0.74, 1.19, 27.69], [-1.09, 6.93, 27.7], [-0.62, 8.61, 27.55], [-5.58, 7.73, 27.65], [-3.49, 9.12, 26.98], [-3.83, 5.57, 26.67], [0.92, 7.42, 46.37], [0.63, 3.56, 46.39], [0.12, 4.38, 45.05], [-1.95, 1.76, 45.04], [-1.41, 3.46, 45.02], [1.54, 5.45, 45.02], [-0.42, 1.31, 44.18], [-0.82, 5.67, 44.18], [0.66, 3.62, 43.53], [1.0, 7.45, 43.53], [-3.69, 3.29, 42.6], [-1.71, 5.96, 42.6], [2.56, 4.97, 42.59], [-2.2, 4.26, 42.59], [-0.26, 5.54, 41.64], [-0.72, 1.8, 41.64], [-3.1, 2.51, 41.06], [1.2, 3.54, 41.06], [0.3, 4.78, 40.1], [-1.63, 2.07, 40.1], [-1.15, 3.77, 40.1], [1.74, 5.8, 40.1], [-0.19, 1.61, 39.11], [-0.61, 5.99, 39.11], [0.86, 3.99, 38.58], [-2.56, 2.33, 38.58], [-3.47, 3.54, 37.59], [-1.55, 6.25, 37.59], [2.77, 5.24, 37.59], [-2.02, 4.55, 37.59], [-0.11, 5.8, 36.6], [-0.53, 2.03, 36.6], [-2.9, 2.74, 36.08], [1.36, 3.8, 36.08], [0.45, 5.01, 35.09], [-1.47, 2.29, 35.09], [-0.99, 3.99, 35.08], [1.9, 6.02, 35.09], [-0.03, 1.84, 34.1], [-0.45, 6.21, 34.1], [1.02, 4.21, 33.57], [-2.4, 2.56, 33.57], [-3.31, 3.76, 32.58], [-1.39, 6.48, 32.58], [2.93, 5.46, 32.58], [-1.86, 4.78, 32.58], [0.07, 6.05, 31.6], [-0.35, 2.27, 31.57], [-2.74, 3.0, 31.04], [1.53, 4.05, 31.06], [0.67, 5.28, 30.08], [-1.3, 2.59, 30.05], [-0.8, 4.29, 30.08], [2.11, 6.3, 30.08], [0.14, 2.16, 29.04], [-0.13, 6.6, 29.13], [1.14, 4.5, 28.5], [-2.16, 2.93, 28.46], [-3.04, 4.25, 27.52], [2.65, 4.0, 27.58], [3.02, 5.79, 27.68], [-1.56, 5.22, 27.71], [-0.2, 6.59, 26.25], [0.68, 1.18, 25.98]], "largest_force_eV_per_A": 0.222}, "notes_on_the_results": {"warnings": ["The joined cell has rearranged, moving an atom of F in AlF₃ by 1.7 Å, and another search could end elsewhere."]}, "run_times": ["structure search with the learned potential PET-MAD and D3 (188 atoms): 891 s on 16 vCPUs (AMD EPYC).", "r²SCAN+rVV10 potentials and edges of a bulk crystal in our DFT code, 2 runs (2 to 8 atoms): 3 to 9 s each on 16 vCPUs (AMD EPYC).", "HSE06 band edges of a bulk crystal in our DFT code, 2 runs (2 to 8 atoms): 8 to 10 s each on 16 vCPUs (Intel Xeon).", "r²SCAN+rVV10 relaxation of a slab in our DFT code, 7 runs (60 to 188 atoms): 67 to 1,655 s each on 16 vCPUs (AMD EPYC, Intel Xeon).", "r²SCAN+rVV10 single point of a slab in our DFT code, 7 runs (60 to 188 atoms): 30 to 116 s each on 16 vCPUs (AMD EPYC, Intel Xeon)."]}